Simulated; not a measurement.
{"series": "Local modes of an interstitial F paired with another defect, in fluorite CaF₂", "what_changes": "the partner, with the pair's charge", "about": "These values are gathered from the members' own records, and the series may have further members that aren't given here. A pair of members is compared in the methods that have both. The methods disagree on it if two put it in opposite orders, each by more than any stated margin, and it's otherwise too close to tell if one is within that margin. Signs are counted likewise. A percentage is null where the mean size is within the margin. Agreement between methods doesn't show that they're right.", "quantities": [{"quantity": "the harmonic wavenumber of the highest local vibrational mode of the defect's light atoms and their neighbours, in cm⁻¹", "methods_and_checks": ["Plane-wave PAW DFT in VASP, by finite displacements, in cells of 64 to 224 sites. Each method relaxes the defect itself, on one fixed lattice. A mode counts as local only outside the host's phonon bands, so a defect with none may still vibrate faster than one whose mode lies in a gap between them. Another method's value is for the mode that is highest in r²SCAN, though it may not be that method's own highest. It's r²SCAN's value times their ratio, which may be from a smaller cell or fewer k-points. A small v is a vacancy. For modes of heavier atoms, r²SCAN passed a check against 45 measured lines in semiconductors, with none in an oxide. It found no mode for one. Its harmonic values of the rest were 2.0% off on average and 9% at worst, and its changes between defects in one host were 8% off, with the right sign in 269 of the 270 that were over 3%. HSE06 was about 2% off, and PBEsol and RPBE 3 to 4% too low."], "members": [{"member": "v_Ca–F_i(-1)", "note": "In r²SCAN it lies 115% above the host's phonon bands. The light atom with the largest share is F (50%), which is nearest to F at 1.41 Å. Its form may be metastable in r²SCAN.", "r²SCAN": 943.0, "HSE06": 1080.0, "PBEsol": 890.0, "RPBE": 818.0}, {"member": "Na_Ca–F_i(0)", "note": "In r²SCAN it lies 39% above the host's phonon bands. The light atom with the largest share is F (53%), which is nearest to F at 1.69 Å and F at 1.76 Å. Its form may be metastable in r²SCAN. Its structure changed much as it was relaxed.", "r²SCAN": 611.0, "PBEsol": 604.0, "RPBE": 603.0}], "agreement": {"margin": 10.0, "all methods": {"on_each_member's_sign": {"agree": 2, "disagree": 0}, "on_each_pair's_order": {"agree": 1, "disagree": 0}}, "PBEsol against r²SCAN": {"on_each_member's_sign": {"agree": 2, "disagree": 0}, "on_each_pair's_order": {"agree": 1, "disagree": 0}, "mean_difference": -30.0, "mean_absolute_difference_as_percent_of_the_mean_size": 3.9, "mean_absolute_difference_in_changes_between_members_as_percent_of_their_mean_size": 13.9}, "RPBE against r²SCAN": {"on_each_member's_sign": {"agree": 2, "disagree": 0}, "on_each_pair's_order": {"agree": 1, "disagree": 0}, "mean_difference": -66.5, "mean_absolute_difference_as_percent_of_the_mean_size": 8.6, "mean_absolute_difference_in_changes_between_members_as_percent_of_their_mean_size": 35.2}}}]}